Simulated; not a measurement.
{"film": "amorphous In–Ga–Zn oxide (In:Ga:Zn = 10:1:1)", "defect": "one added F", "series": "Added F atoms in amorphous In–Ga–Zn oxide (In:Ga:Zn = 10:1:1), from site to site", "method": "Plane-wave PAW DFT in our DFT code, at the one k-point (¼, ¼, ¼) and at the film's own fixed lattice. r²SCAN found the structures, with the middle of a smooth cutoff at 330 eV in the searches and then at 540 eV. HSE06, DD-PBE0 and HISS are single points at those structures, at 510 eV. DD-PBE0 has 1/ε∞ = 0.25 of exact exchange, by the film's calculated ε∞, and HISS is a double range-separated hybrid. An even number of electrons was relaxed without spin, and then tested for a lower magnetic state in r²SCAN, but not in the hybrids. \"HSE06, relaxed\" is no single point, but has each structure converged again in HSE06. At each charge DFT relaxed starting structures about the site. Where a first round of those gave a form of the wanted sort, with an even number of electrons, a learned potential proposed more. The lowest form of that sort was taken, which needn't be the lowest in the cell. Where hops were searched, it then settled, step by step, into any lower minimum that it reaches with its charge kept, either over less than 0.2 eV or, if that minimum is no hop away, by a way no higher than its lowest hop. The film wasn't annealed about it. Only the ion F⁻ was searched, between the film's atoms or in the place of an O that it pushes out. The first starts lay within about 3.5 Å of the chosen O, and were followed wherever they relaxed to. A hop moves the defect by over 1.5 Å, or changes which anions are bonded to each other. It keeps its charge all the way, and in r²SCAN has a barrier back of at least 0.15 eV. Ways on which the charge leaves for a band weren't aimed at, and don't count. A move of under 2.5 Å counts only if the ion both loses a metal and gains one. Changing places with an O was hardly searched. A hop may only cross the void that it's in, and leaving that can take several times as much, so the lowest doesn't show how mobile it is. A hop's barrier is r²SCAN's highest saddle over the start, with no zero-point energy or correction for images. Where it has several, those within 0.1 eV of that one were tested too, and some lower ones, as where its prefactor is large. Its rate adds the waiting time over any of them that lengthens the wait by a quarter or more in some method. An untested one may still be the slowest. A rate is along that one way, and counts no time in any minimum but the start. A hop's end may fall further. A single hop may be undone, so these aren't the activation energies of diffusion. Climbing-image nudged elastic bands (NEBs) ran towards the likeliest neighbouring minima. A saddle was sought at each hump, and any that converged was relaxed down both sides, until saddles, or NEBs with no hump, joined the two ends, or a few rounds had run. The lowest hops found are given, with each sort of end in turn. Rates are from harmonic transition-state theory with quantum modes and no thermal expansion, times Skodje and Truhlar's tunnelling factor for a parabolic barrier. A prefactor is one saddle's rate divided by exp(−barrier/kT), so it includes the zero-point energy, which the barrier leaves out. Every method's rate has r²SCAN's prefactor, in which any other mode within 15 cm⁻¹ of zero counts as 15. The modes are the whole cell's, at the lower cutoff. Structures and charges are r²SCAN's. A way that was still unjoined after a few rounds of NEBs was dropped, unless those put it under every joined hop, in which case more were run. In, Ga and Zn count as bonded to O, F or N within 2.65, 2.35 and 2.5 Å, and to Cl within 0.35 more. Two anions are bonded within 2.1 Å, or 2.3 with Cl. A metal's count of O leaves out an added O₂. Its bond to O is broken or made if it passes that length by 0.15 Å on both sides.", "film's_making": "The film is modelled by 7 cubic, periodic and stoichiometric cells of 177 atoms, with no surface and no hydrogen of their own. A learned potential cooled each from a melt, at 30 K/ps from 1,900 to 700 K, at no pressure. Most compositions were cooled more slowly, but those like this one then tend to crystallise. 1 more of this film's cells was dropped for beginning to crystallise. r²SCAN relaxed the cells to zero pressure, though a cube keeps a shear stress of about 1 GPa, and aged them: it put a vacancy (neutral, and +2) or a proton at each O, or a hydride beside each metal atom, relaxed, undid that and relaxed again, and kept any form that was over 0.04 eV lower with no O–O or metal–metal bond. A wider search can still find lower ones. A sputtered or ALD film isn't made so, and its structure may differ.", "known_errors": "At 14 sites of seven such defects in two compositions, r²SCAN's search was repeated with about twice the starts and paths. Two, of F and Cl in an O's place, found lower starts and hadn't ended. Of the others' 14 lowest barriers, eight stayed within 0.05 eV, and six fell, by 3 to 23%, so a lower hop is often missed. Converged again in cells four times as large, in r²SCAN at the lower cutoff, 13 barriers moved by 0.06 eV (root mean square; 4% of their mean), and one of them by about 20%. Another, which moves 26 atoms, didn't converge there. At the same structures, 94 r²SCAN barriers, none of them O₂'s, differed in VASP by 0.05 eV (root mean square; 4% of their mean), and the oxide ion's by 9%. Against the RPA at the same structures, 131 barriers of F, Cl, N₂ and the oxide ion differed by 8% in r²SCAN, 4% in HSE06, 5% in DD-PBE0 and 14% in HISS (root mean squares, over their mean of 1.3 eV). These defects' prefactors weren't tested, and nor was the harmonic approximation.", "lab_check": "We know of no measured barrier or rate that is surely this defect's, so these values are unchecked.", "cell": {"atoms": "In60 Ga6 Zn6 O105", "side_Å": 13.35, "film's_density_g/cm³": 6.57}, "site": "cell 5, site 176, an O that was chosen at random, apart from its cell's others", "charges": [{"charge": "−1", "start": {"it_is": "a fluoride ion", "its_anions": [{"atom": "F", "its_metals_(and_how_many_O_each_has)": "In at 2.24 Å (5 O), Zn at 2.40 Å (4 O), In at 2.51 Å (5 O), In at 2.64 Å (5 O)", "Bader_charge_e": -0.82}]}, "search": "21 relaxations at neighbouring places, 24 NEBs and 15 saddles, some of which may be the same", "hops": [{"hop": "F moves to another place", "its_move_Å": 3.8, "its_metals": {"kept": "none", "lost": "In3Zn", "gained": "In3"}, "saddles_on_the_way": 1, "film's_change": {"furthest_move": "F by 3.80 Å", "move_over_0.5_Å": "1 F, 5 O and 1 Zn", "bonds_broken": "3 In–O", "bonds_made": "3 In–O and 1 Zn–O"}, "saddle": {"its_unstable_mode_moves_most": "F", "its_anions": [{"atom": "F", "its_metals_(and_how_many_O_each_has)": "In at 2.29 Å (5 O), In at 2.35 Å (5 O), In at 2.59 Å (6 O), In at 2.63 Å (5 O)", "Bader_charge_e": -0.82}], "atoms_within_3.5_Å_of_the_moving_F_xyz": "F 0.00 0.00 0.00; In -1.82 -1.35 0.35; In 0.26 0.98 2.12; O -1.94 -0.41 -1.53; In 2.30 0.62 -1.01; O -1.12 -0.62 2.28; O 2.01 1.30 1.05; In -1.95 1.59 -0.74; O -0.72 2.54 0.91; O 0.86 0.32 -2.87; O 2.49 -1.54 -0.83; Zn -0.56 -0.93 -2.92; O 1.71 -1.93 2.05; O -0.64 2.79 -1.86", "imaginary_wavenumber_cm⁻¹": 44}, "end": {"it_is": "a fluoride ion", "its_anions": [{"atom": "F", "its_metals_(and_how_many_O_each_has)": "In at 2.11 Å (5 O), In at 2.36 Å (5 O), In at 2.63 Å (5 O)", "Bader_charge_e": -0.8}]}, "end_over_the_start_eV": {"r²SCAN": 1.01, "HSE06": 1.11, "DD-PBE0": 1.11, "HISS": 1.24, "HSE06, relaxed": 1.09}, "barrier_eV": {"r²SCAN": 1.17, "HSE06": 1.33, "DD-PBE0": 1.33, "HISS": 1.54, "HSE06, relaxed": 1.35}, "barrier's_range_across_methods": {"eV": 0.37, "percent_of_their_mean": 27}, "zero-point_change_eV": -0.03, "rates": {"100 °C": {"prefactor_THz": 3.2, "log10_of_the_rate_per_second": {"r²SCAN": -3.3, "HSE06": -5.5, "DD-PBE0": -5.5, "HISS": -8.3, "HSE06, relaxed": -5.7}, "range_in_decades": 5.0}, "250 °C": {"prefactor_THz": 2.8, "log10_of_the_rate_per_second": {"r²SCAN": 1.1, "HSE06": -0.4, "DD-PBE0": -0.4, "HISS": -2.4, "HSE06, relaxed": -0.5}, "range_in_decades": 3.5}, "400 °C": {"prefactor_THz": 2.6, "log10_of_the_rate_per_second": {"r²SCAN": 3.6, "HSE06": 2.4, "DD-PBE0": 2.5, "HISS": 0.9, "HSE06, relaxed": 2.3}, "range_in_decades": 2.8}}}, {"hop": "F moves to another place", "its_move_Å": 3.85, "its_metals": {"kept": "none", "lost": "In3Zn", "gained": "InGa"}, "saddles_on_the_way": 2, "film's_change": {"furthest_move": "F by 3.85 Å", "move_over_0.5_Å": "1 F, 4 O and 1 Zn", "bonds_broken": "2 In–O", "bonds_made": "2 In–O and 1 Zn–O"}, "saddle": {"its_unstable_mode_moves_most": "O", "its_anions": [{"atom": "F", "its_metals_(and_how_many_O_each_has)": "Ga at 2.00 Å (4 O), In at 2.08 Å (4 O), In at 2.58 Å (5 O)", "Bader_charge_e": -0.79}], "moving_O's_metals": "In at 1.99 Å (6 O), In at 2.01 Å (5 O)", "atoms_within_3.5_Å_of_the_moving_O_xyz": "O 0.00 0.00 0.00; In 0.86 -1.27 1.27; In 1.15 1.64 0.17; F -2.45 1.02 -0.11; O -0.52 2.75 -0.80; O -0.78 -0.48 2.83; In -2.34 0.46 1.89; O 2.11 0.90 2.02; O 2.41 -1.94 -0.29; O -0.14 -3.07 0.75; O 2.80 1.46 -1.06; O 1.37 0.18 -3.12; Ga -2.03 2.13 -1.72; O -2.20 0.46 -2.60; In 2.87 -0.51 -1.84", "imaginary_wavenumber_cm⁻¹": 84}, "end": {"it_is": "a fluoride ion", "its_anions": [{"atom": "F", "its_metals_(and_how_many_O_each_has)": "In at 2.03 Å (4 O), Ga at 2.14 Å (4 O)", "Bader_charge_e": -0.79}]}, "end_over_the_start_eV": {"r²SCAN": 1.18, "HSE06": 1.17, "DD-PBE0": 1.18, "HISS": 1.26, "HSE06, relaxed": 1.18}, "barrier_eV": {"r²SCAN": 1.53, "HSE06": 1.59, "DD-PBE0": 1.59, "HISS": 1.79, "HSE06, relaxed": 1.6}, "barrier's_range_across_methods": {"eV": 0.25, "percent_of_their_mean": 16}, "zero-point_change_eV": 0.0, "other_saddles_that_slow_it": [{"over_r²SCAN's_highest_eV": {"r²SCAN": -0.02, "HSE06": 0.0, "DD-PBE0": 0.0, "HISS": 0.04}, "imaginary_wavenumber_cm⁻¹": 118, "zero-point_change_eV": -0.01, "prefactor_THz": {"100 °C": 0.91, "250 °C": 0.84, "400 °C": 0.81}}], "rates": {"100 °C": {"prefactor_THz": 0.42, "log10_of_the_rate_per_second": {"r²SCAN": -9.2, "HSE06": -10.0, "DD-PBE0": -10.1, "HISS": -12.9, "HSE06, relaxed": -10.2}, "range_in_decades": 3.8}, "250 °C": {"prefactor_THz": 0.41, "log10_of_the_rate_per_second": {"r²SCAN": -3.3, "HSE06": -3.9, "DD-PBE0": -3.9, "HISS": -5.9, "HSE06, relaxed": -4.0}, "range_in_decades": 2.7}, "400 °C": {"prefactor_THz": 0.41, "log10_of_the_rate_per_second": {"r²SCAN": 0.0, "HSE06": -0.5, "DD-PBE0": -0.5, "HISS": -2.1, "HSE06, relaxed": -0.6}, "range_in_decades": 2.1}}, "notes": ["Its rates count the other saddle given too, while the barrier and the prefactor beside them are those of r²SCAN's highest alone. A height over it is from single points at both saddles, as the search left them, with spin tested only at a narrow gap. Relaxed HSE06 takes HSE06's."]}], "barriers_of_the_other_hops_that_were_found,_in_r²SCAN_at_the_lower_cutoff_eV": [1.76, 1.78, 2.22, 2.58]}], "note_on_the_runs": "A run of rough relaxations has up to four, with the time of all and the steps of the longest.", "run_times": ["rough r²SCAN relaxations of a search, in our DFT code, 6 runs (178 atoms): 342 to 985 s each on 4 vCPUs (AMD EPYC, AMD EPYC 9755).", "rough r²SCAN bands, with their saddles and descents, in our DFT code, 24 runs (178 atoms): 349 to 4,808 s each on 4 vCPUs (AMD EPYC, AMD EPYC 9755, Intel Xeon).", "r²SCAN saddle search and single point, in our DFT code, 2 runs (178 atoms): 279 to 298 s each on 8 vCPUs (AMD EPYC).", "single points in HSE06, DD-PBE0, HISS, with the search for lower states, in our DFT code, 4 runs (178 atoms): 40 to 48 s each on one H100.", "HSE06 saddle search and single point, in our DFT code, 2 runs (178 atoms): 36 s each on one H100.", "r²SCAN relaxation and single point, in our DFT code, 2 runs (178 atoms): 476 to 483 s each on 8 vCPUs (Intel Xeon).", "HSE06 relaxation and single point, in our DFT code, 2 runs (178 atoms): 25 to 28 s each on one H100.", "the whole cell's rough r²SCAN force constants, by finite differences, in our DFT code, 4 runs (178 atoms): 232 to 247 s each on one H100.", "single points in r²SCAN, HSE06, DD-PBE0, HISS, with the search for lower states, in our DFT code, 2 runs (178 atoms): 51 to 53 s each on one H100."]}